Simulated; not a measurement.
{"series": "Wet etching by HF₂⁻ with NH₄⁺, with 3 further water molecules: Si–H, with F or GeH₃ on the centre", "what_changes": "the number of GeH₃ groups on the centre", "about": "These values are gathered from the members' own records, and the series may have further members that aren't given here. A pair of members is compared in the methods that have both. The methods disagree on it if two put it in opposite orders, each by more than any stated margin, and it's otherwise too close to tell if one is within that margin. Signs are counted likewise. A percentage is null where the mean size is within the margin. Agreement between methods doesn't show that they're right.", "quantities": [{"quantity": "the free-energy barrier at 25 °C, in kJ/mol, as the largest rise from the separate reactants, their complex or an intermediate", "methods_and_checks": ["Each cluster is a free molecule, whose name gives the bond that breaks after a dash, or as atoms 1 and 2 of its SMILES, and one step's rate isn't a film's etch rate. The functionals' values are def2-TZVPD single points by PySCF 2.15.1, in SMD water unless another continuum is named, on B3LYP-D4's structures, which a learned potential proposed, and with B3LYP-D4's vibrations. Any CCSD(T) is Psi4 1.11's DLPNO, with MP2's correction to the basis limit and ωB97M-V's solvation. The separate reactants are the cluster alone, and the etchant with its waters, each at 1 mol/L but for water, which is pure. Every method's barrier is along the path whose top is the lowest found by ωB97M-V, though it may start from a minimum beside that path, and every method's highest free energy is on that same path, which needn't be the lowest by the other methods. These calculations missed their check against measurements. ωB97M-V's barriers are 13 kJ/mol (17%) off on average for molecules in water, and order 49 of 53 clearly different pairs rightly, but its differences are about as far off as the measured ones are large. Against films' etch rates it's 27 kJ/mol (30%) off for Si, Ge and their compounds, and 44 (54%) too low for metals' oxides. It orders only 24 of 35 clear pairs of films rightly, and wrongly makes nitride faster than silica in dilute HF, and Ge slower than Si in H₂O₂.", "The etchant's parts start together, and the cost of bringing them together from a dilute bath is left out."], "members": [{"member": "SiF₃–H", "note": "Associative. Its zero leaves out the coming together of HF₂⁻ and NH₄⁺ from a dilute bath, whose free energy is +11 kJ/mol by ωB97M-V at 1 mol/L, from three waters round each. Its record lists a doubt.", "ωB97M-V": 31.7, "PBE0-D3(BJ)": 33.8, "r²SCAN-D4": 29.2, "LC-ωPBE-D3(BJ)": 33.1, "CCSD(T)": 37.0, "ωB97M-V in C-PCM": 36.6}, {"member": "Si(GeH₃)₃–H", "note": "Associative. Its zero leaves out the coming together of HF₂⁻ and NH₄⁺ from a dilute bath, whose free energy is +11 kJ/mol by ωB97M-V at 1 mol/L, from three waters round each.", "ωB97M-V": 88.7, "PBE0-D3(BJ)": 87.1, "r²SCAN-D4": 79.3, "LC-ωPBE-D3(BJ)": 91.7, "ωB97M-V in C-PCM": 95.0}], "agreement": {"margin": 4.0, "all methods": {"on_each_member's_sign": {"agree": 2, "disagree": 0}, "on_each_pair's_order": {"agree": 1, "disagree": 0}}, "PBE0-D3(BJ) against ωB97M-V": {"on_each_member's_sign": {"agree": 2, "disagree": 0}, "on_each_pair's_order": {"agree": 1, "disagree": 0}, "mean_difference": 0.25, "mean_absolute_difference_as_percent_of_the_mean_size": 3.1, "mean_absolute_difference_in_changes_between_members_as_percent_of_their_mean_size": 6.5}, "r²SCAN-D4 against ωB97M-V": {"on_each_member's_sign": {"agree": 2, "disagree": 0}, "on_each_pair's_order": {"agree": 1, "disagree": 0}, "mean_difference": -5.95, "mean_absolute_difference_as_percent_of_the_mean_size": 9.9, "mean_absolute_difference_in_changes_between_members_as_percent_of_their_mean_size": 12.1}, "LC-ωPBE-D3(BJ) against ωB97M-V": {"on_each_member's_sign": {"agree": 2, "disagree": 0}, "on_each_pair's_order": {"agree": 1, "disagree": 0}, "mean_difference": 2.2, "mean_absolute_difference_as_percent_of_the_mean_size": 3.7, "mean_absolute_difference_in_changes_between_members_as_percent_of_their_mean_size": 2.8}, "ωB97M-V in C-PCM against ωB97M-V": {"on_each_member's_sign": {"agree": 2, "disagree": 0}, "on_each_pair's_order": {"agree": 1, "disagree": 0}, "mean_difference": 5.6, "mean_absolute_difference_as_percent_of_the_mean_size": 9.3, "mean_absolute_difference_in_changes_between_members_as_percent_of_their_mean_size": 2.5}}}, {"quantity": "the path's highest free energy above the separate reactants at 25 °C, in kJ/mol", "methods_and_checks": ["Each cluster is a free molecule, whose name gives the bond that breaks after a dash, or as atoms 1 and 2 of its SMILES, and one step's rate isn't a film's etch rate. The functionals' values are def2-TZVPD single points by PySCF 2.15.1, in SMD water unless another continuum is named, on B3LYP-D4's structures, which a learned potential proposed, and with B3LYP-D4's vibrations. Any CCSD(T) is Psi4 1.11's DLPNO, with MP2's correction to the basis limit and ωB97M-V's solvation. The separate reactants are the cluster alone, and the etchant with its waters, each at 1 mol/L but for water, which is pure. Every method's barrier is along the path whose top is the lowest found by ωB97M-V, though it may start from a minimum beside that path, and every method's highest free energy is on that same path, which needn't be the lowest by the other methods. These calculations missed their check against measurements. ωB97M-V's barriers are 13 kJ/mol (17%) off on average for molecules in water, and order 49 of 53 clearly different pairs rightly, but its differences are about as far off as the measured ones are large. Against films' etch rates it's 27 kJ/mol (30%) off for Si, Ge and their compounds, and 44 (54%) too low for metals' oxides. It orders only 24 of 35 clear pairs of films rightly, and wrongly makes nitride faster than silica in dilute HF, and Ge slower than Si in H₂O₂.", "The etchant's parts start together, and the cost of bringing them together from a dilute bath is left out."], "members": [{"member": "SiF₃–H", "ωB97M-V": 31.7, "PBE0-D3(BJ)": 33.8, "r²SCAN-D4": 29.2, "LC-ωPBE-D3(BJ)": 33.1, "CCSD(T)": 37.0, "ωB97M-V in C-PCM": 36.6}, {"member": "Si(GeH₃)₃–H", "ωB97M-V": 88.7, "PBE0-D3(BJ)": 87.1, "r²SCAN-D4": 79.3, "LC-ωPBE-D3(BJ)": 91.7, "ωB97M-V in C-PCM": 95.0}], "agreement": {"margin": 4.0, "all methods": {"on_each_member's_sign": {"agree": 2, "disagree": 0}, "on_each_pair's_order": {"agree": 1, "disagree": 0}}, "PBE0-D3(BJ) against ωB97M-V": {"on_each_member's_sign": {"agree": 2, "disagree": 0}, "on_each_pair's_order": {"agree": 1, "disagree": 0}, "mean_difference": 0.25, "mean_absolute_difference_as_percent_of_the_mean_size": 3.1, "mean_absolute_difference_in_changes_between_members_as_percent_of_their_mean_size": 6.5}, "r²SCAN-D4 against ωB97M-V": {"on_each_member's_sign": {"agree": 2, "disagree": 0}, "on_each_pair's_order": {"agree": 1, "disagree": 0}, "mean_difference": -5.95, "mean_absolute_difference_as_percent_of_the_mean_size": 9.9, "mean_absolute_difference_in_changes_between_members_as_percent_of_their_mean_size": 12.1}, "LC-ωPBE-D3(BJ) against ωB97M-V": {"on_each_member's_sign": {"agree": 2, "disagree": 0}, "on_each_pair's_order": {"agree": 1, "disagree": 0}, "mean_difference": 2.2, "mean_absolute_difference_as_percent_of_the_mean_size": 3.7, "mean_absolute_difference_in_changes_between_members_as_percent_of_their_mean_size": 2.8}, "ωB97M-V in C-PCM against ωB97M-V": {"on_each_member's_sign": {"agree": 2, "disagree": 0}, "on_each_pair's_order": {"agree": 1, "disagree": 0}, "mean_difference": 5.6, "mean_absolute_difference_as_percent_of_the_mean_size": 9.3, "mean_absolute_difference_in_changes_between_members_as_percent_of_their_mean_size": 2.5}}}]}